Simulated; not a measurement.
{"step": "SiF4* → SiF3* + F*", "face": "NiSi(010)", "method": "r²SCAN+rVV10 single points in two plane-wave PAW programs, our DFT code and VASP 6.6.1 (at 600 eV, mostly on its GW or hard potentials, with real-space projectors and from a rough start in RPBE), on a saddle and the minima on its two sides, as rev-vdW-DF2 made them from a learned potential's path. They share the slab of 80 atoms, the k-mesh and the smearing. Both values are without spin, so that they can be compared. rev-vdW-DF2 found no moment at the saddle, though r²SCAN may have a lower, magnetic state. The minima needn't be the lowest states of the reactants and products, and a star marks what is adsorbed. This tests the programs, and says nothing of the functional's own error.", "bonded": {"before": "no bond to the slab", "top": "Si to 1 Si; F to 1 Si", "after": "Si to 1 Si; F to 1 Si"}, "top_above_the_minimum_before_it_eV": {"our DFT code": 0.69, "VASP": 0.689, "difference": "0.001 eV, 0.1% of their mean size"}, "top_above_the_minimum_after_it_eV": {"our DFT code": 1.625, "VASP": 1.639, "difference": "0.014 eV, 0.9% of their mean size"}, "run_times": ["r²SCAN+rVV10 single point on a slab in our DFT code, with a search for lower electronic states, 3 runs (85 atoms): 272 to 415 s each on 16 vCPUs (Intel Xeon)."]}